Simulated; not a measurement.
{"formula": "CrRh3Ga2", "space_group": "P-3m1", "property": "plasma frequency and Fermi velocity", "method": {"name": "r²SCAN", "program": "The DFT code and BoltzTraP2 26.3.1", "known_error": "In our tests on 28 metals, its plasma frequencies missed the measured ones by 13% in the median and were mostly too high, most of all in the magnets Fe and FeSn, at 1.7 and 2.6 times the measured."}, "notes": ["BoltzTraP2 interpolated the bands from 491 irreducible k-points. The sums over the Fermi surface are at 300 K, without spin–orbit coupling, averaged over magnetic domains. The plasma frequency is Drude's, unscreened. All electrons are taken to have one mean free path λ, which isn't calculated. Correlations that make electrons heavier are left out.", "These are the figures of the magnetic order that is given, and can change much with that order.", "The remaining notes are on the crystal's structure and ground state.", "A non-collinear magnetic order, of which none was calculated, may be lower.", "r²SCAN can give a metal moments that are too large, or that the real one lacks, and can choose the wrong order."], "values": {"plasma_frequency_eV": 1.87, "rms_fermi_velocity_1e5_m_per_s": 1.73, "resistivity_times_mean_free_path_1e-16_ohm_m2": 27.5, "lowest_plasma_frequency_eV": 1.61, "highest_plasma_frequency_eV": 2.29, "resistivity_times_mean_free_path_along_best_axis_1e-16_ohm_m2": 19.5, "resistivity_times_mean_free_path_along_worst_axis_1e-16_ohm_m2": 34.6}, "structure": {"cell": {"a": 4.256, "c": 5.213}, "sites": [["Cr", "1a", 0, 0, 0], ["Rh", "1b", 0, 0, 0.5], ["Rh", "2d", "1/3", "2/3", 0.1774], ["Ga", "2d", "1/3", "2/3", 0.6817]], "relaxed_in": "r²SCAN", "starting_structure": "a guess, made by putting other elements into another crystal's structure, and relaxing or resizing it with learned potentials"}, "ground_state": {"method": "r²SCAN", "program": "dft", "energy_above_hull_meV_per_atom": 0, "magnetic_order": "antiferromagnetic"}, "notes_on_the_results": {"notes": ["The plasma frequency is 1.61 eV in the ab plane and 2.29 along c, with a root mean square of 1.87. On their own k-mesh, these sums have 0.61 states per eV and atom at the Fermi level.", "The resistivity times λ is 34.6 × 10⁻¹⁶ Ω m² in the ab plane and 19.5 along c, with a harmonic mean of 27.5."]}, "run_times": {"this_property": ["r²SCAN single point with band energies, 8 runs (24 atoms, 288 k-points, spin-polarised): from 61 s (bands at 73 k-points) to 2.3 min (bands at 245 k-points) on 16 vCPUs (AMD EPYC), summing to 14 min.", "BoltzTraP2, band interpolation and Boltzmann transport, 3 runs (24 atoms): from 4 s (18 bands, 73 irreducible k-points) to 6 s (20 bands, 491 irreducible k-points) on 4 vCPUs (Intel Xeon), summing to 14 s.", "Together these used 3.6 vCPU-hours."]}}